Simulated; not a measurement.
{"series": "Thermal ALD on C49-TiSi₂(021) from Ti(C6H6)2", "what_changes": "the co-reactant", "about": "These values are gathered from the members' own records, and the series may have further members that aren't given here. A pair of members is compared in the methods that have both. The methods disagree on it if two put it in opposite orders, each by more than any stated margin, and it's otherwise too close to tell if one is within that margin. Signs are counted likewise. A percentage is null where the mean size is within the margin. Agreement between methods doesn't show that they're right.", "quantities": [{"quantity": "the width of the film's window of self-limited growth up to 400 °C, in K (25 for each temperature in it)", "methods_and_checks": ["Our own mean-field simulations of thermal ALD on one face of the film, every 25 °C from 50 to 650 °C, with rate constants from plane-wave DFT: rev-vdW-DF2's structures and vibrations, and each functional's single points. Doses are 10 Pa of the precursor for 2 s and 100 Pa of each co-reactant for 10 s. optB88-vdW is close kin to rev-vdW-DF2, and RPBE has no dispersion, which can give a molecule a false barrier to landing. The model has only the film's own surface and buries free carbon only where a quantity says so, so it can miss the decomposition that ends a real window. It assumes that by-products never return, so that an uphill cycle can run, that a dose of Si or B limits itself, and that just one layer of a compound film can react in a cycle, and mixes freely. It also assumes that H and a co-reactant's own species don't crowd the precursor's, though in DFT's layers they do. Many windows rest on that, so a note gives rev-vdW-DF2's value with shared crowding where it differs. Each cycle has its own list of steps, whose choice can change a carbon-bearing precursor's growth hundreds of times, and decide whether there is any. A full layer can jam, since a step's products need their whole size in it, which can give a false lack of growth. Growth can be very sensitive to those sizes: making one residue 7% smaller cut one cycle's a hundredfold, and giving fragments that differ only in H their own sizes, in place of one, moved some onsets by over 200 K, in several functionals alike. Growth counts as the film's where it's near its composition, the precursor doesn't go on depositing with its residues, and no one foreign solid stays favoured, with over one atom a nm² of its foreign elements on the face, through all the doses (in unlimited growth, the precursor's) of the last cycle, or of most of the last ones where they swing. One usually is after some dose, so a real film may be impure. Growth doesn't count as self-limited where a longer dose of the precursor, or of a co-reactant with Al or Zn, was found to raise the deposit steeply, to several layers. All four functionals put every checked deposition from a halide, a carbonyl or RuO4 too far uphill, by about half of its enthalpy's mean size, so a lack of growth, or etching, may be false even where they agree. This model missed our pass mark against published processes (70% of each outcome right, and temperatures within 50 K, better than guessing their median and 75% in order). So did an earlier version, whose cases guided its changes. It ran at its own doses, on flat faces, and is fitted to no case, but wasn't built blind to any. Growth counted, self-limited or not, at any temperature that the paper tried, unless one foreign solid stayed favoured. The figures are rev-vdW-DF2's. Its new cases are too few for a pass. Of 6 processes that grew the metal, it grew it in 3, but all of those are just old cases with one more dose. In 6 that grew an oxide or a nitride, it grew no metal, but nothing else either. For 7 precursors, its temperatures of decomposition were a mean 219 K from the published ones (42% of the absolute temperature; +162 K with its sign), or 120 K (23%; +40 K) if their carbon can become graphite, against 85 K for guessing their median. Many of the published ones are only upper bounds, and one is disputed. On the old cases, which are no test of the changes, it grew the metal in 19 of the 24 that did (RPBE in 4, and rev-vdW-DF2 in 2 if every adsorbate crowds every other), and wrongly in 3 of the 11 that didn't. It was off by 78 K (16%; +58 K) in 18 lowest reported temperatures of growth, against 47 K for guessing, and by 267 K (50%; +255 K) in 8 of decomposition, or 126 K (24%; +37 K) with graphite, against 86 K. Temperatures outside 50 to 650 °C count as those ends, and without graphite 9 of the 15 precursors didn't decompose below 650 °C. Most of the processes that grew the metal burn the ligands of Ru, Rh or Ir, and none confirms the model's growth from a chloride, or of a silicide or an aluminide. The model also missed our pass mark on published processes for Co, Cu, Ni, Pt, W and four nitrides, with no silicide or aluminide among them. They were listed beforehand, but the model was then changed after runs on closely related cycles, and a few weren't calculated. In rev-vdW-DF2 it grew the metal in 13 of 15 that did (7 if every adsorbate crowds every other, and 4 in RPBE), though two of those were only a Cu precursor's own decomposition. The count stayed at 13 until more of nitrogen's steps were added, which made it 14, but that came after these results had been seen, so the gain is no test. It grew the metal in just 2 of 12 more that had been set aside as poorer tests. It grew a conducting nitride in 2 of 10 that did, and only from 450 °C. Of 28 that gave an oxide, another nitride or nothing, it wrongly grew the conductor in 11 (4 with that crowding), and nothing in 14. With O₂ or O₃ as the only co-reactant, all 12 processes of Co, Cu, Ni and W really gave oxides, but it gave the metal in 7. It was off by a mean 122 K (23% of the absolute temperature; +89 K with its sign) in 11 lowest reported temperatures of growth, most of all on the nitrides, against 79 K for guessing their median. In 11 temperatures of decomposition, many only bounds and none on Cu or Ni, it was off by 264 K (51%; +264 K), or 135 K (26%; +84 K) with graphite, against 66 K. Those figures count as 650 °C the 2 that didn't grow below that, and the 7 that didn't decompose (1 with graphite)."], "members": [{"member": "Si2Cl6 and then H2", "note": "Any metal from the precursor by itself grows at this compound face's rates, though it would soon cover the face, so such growth may be false. The precursor's carbon has no sink in the model's main runs, so any that stays shuts the face, and limits the growth by assumption. A lack of deposition by the precursor alone, or a window's upper end, is therefore no sign that it's stable. In the other limit, if its carbon can also become graphite with no barrier, which may be too easy, the precursor alone first goes on depositing at 400 °C in rev-vdW-DF2. Only bare C atoms and chains become graphite, so any other fragments can jam the face, and delay that by over 100 K. ", "rev-vdW-DF2": 0.0, "r²SCAN+rVV10": 0.0, "optB88-vdW": 0.0, "RPBE": 0.0}, {"member": "Si2H6", "note": "Any metal from the precursor by itself grows at this compound face's rates, though it would soon cover the face, so such growth may be false. The precursor's carbon has no sink in the model's main runs, so any that stays shuts the face, and limits the growth by assumption. A lack of deposition by the precursor alone, or a window's upper end, is therefore no sign that it's stable. In the other limit, if its carbon can also become graphite with no barrier, which may be too easy, the precursor alone first goes on depositing at 400 °C in rev-vdW-DF2. Only bare C atoms and chains become graphite, so any other fragments can jam the face, and delay that by over 100 K. ", "rev-vdW-DF2": 0.0, "r²SCAN+rVV10": 0.0, "optB88-vdW": 0.0, "RPBE": 0.0}, {"member": "Si3H8", "note": "Any metal from the precursor by itself grows at this compound face's rates, though it would soon cover the face, so such growth may be false. The precursor's carbon has no sink in the model's main runs, so any that stays shuts the face, and limits the growth by assumption. A lack of deposition by the precursor alone, or a window's upper end, is therefore no sign that it's stable. In the other limit, if its carbon can also become graphite with no barrier, which may be too easy, the precursor alone first goes on depositing at 400 °C in rev-vdW-DF2. Only bare C atoms and chains become graphite, so any other fragments can jam the face, and delay that by over 100 K. ", "rev-vdW-DF2": 0.0, "r²SCAN+rVV10": 0.0, "optB88-vdW": 0.0, "RPBE": 0.0}, {"member": "SiCl4 and then H2", "note": "Any metal from the precursor by itself grows at this compound face's rates, though it would soon cover the face, so such growth may be false. The precursor's carbon has no sink in the model's main runs, so any that stays shuts the face, and limits the growth by assumption. A lack of deposition by the precursor alone, or a window's upper end, is therefore no sign that it's stable. In the other limit, if its carbon can also become graphite with no barrier, which may be too easy, the precursor alone first goes on depositing at 400 °C in rev-vdW-DF2. Only bare C atoms and chains become graphite, so any other fragments can jam the face, and delay that by over 100 K. ", "rev-vdW-DF2": 0.0, "r²SCAN+rVV10": 0.0, "optB88-vdW": 0.0, "RPBE": 0.0}, {"member": "SiH2Cl2", "note": "Any metal from the precursor by itself grows at this compound face's rates, though it would soon cover the face, so such growth may be false. The precursor's carbon has no sink in the model's main runs, so any that stays shuts the face, and limits the growth by assumption. A lack of deposition by the precursor alone, or a window's upper end, is therefore no sign that it's stable. In the other limit, if its carbon can also become graphite with no barrier, which may be too easy, the precursor alone first goes on depositing at 400 °C in rev-vdW-DF2. Only bare C atoms and chains become graphite, so any other fragments can jam the face, and delay that by over 100 K. ", "rev-vdW-DF2": 0.0, "r²SCAN+rVV10": 0.0, "optB88-vdW": 0.0, "RPBE": 0.0}, {"member": "SiH2I2", "note": "Any metal from the precursor by itself grows at this compound face's rates, though it would soon cover the face, so such growth may be false. The precursor's carbon has no sink in the model's main runs, so any that stays shuts the face, and limits the growth by assumption. A lack of deposition by the precursor alone, or a window's upper end, is therefore no sign that it's stable. In the other limit, if its carbon can also become graphite with no barrier, which may be too easy, the precursor alone first goes on depositing at 400 °C in rev-vdW-DF2. Only bare C atoms and chains become graphite, so any other fragments can jam the face, and delay that by over 100 K. ", "rev-vdW-DF2": 0.0, "r²SCAN+rVV10": 0.0, "optB88-vdW": 0.0, "RPBE": 0.0}, {"member": "SiH3CH3", "note": "Any metal from the precursor by itself grows at this compound face's rates, though it would soon cover the face, so such growth may be false. The precursor's carbon has no sink in the model's main runs, so any that stays shuts the face, and limits the growth by assumption. A lack of deposition by the precursor alone, or a window's upper end, is therefore no sign that it's stable. In the other limit, if its carbon can also become graphite with no barrier, which may be too easy, the precursor alone first goes on depositing at 400 °C in rev-vdW-DF2. Only bare C atoms and chains become graphite, so any other fragments can jam the face, and delay that by over 100 K. ", "rev-vdW-DF2": 0.0, "r²SCAN+rVV10": 0.0, "optB88-vdW": 0.0, "RPBE": 0.0}, {"member": "SiH3Cl", "note": "Any metal from the precursor by itself grows at this compound face's rates, though it would soon cover the face, so such growth may be false. The precursor's carbon has no sink in the model's main runs, so any that stays shuts the face, and limits the growth by assumption. A lack of deposition by the precursor alone, or a window's upper end, is therefore no sign that it's stable. In the other limit, if its carbon can also become graphite with no barrier, which may be too easy, the precursor alone first goes on depositing at 400 °C in rev-vdW-DF2. Only bare C atoms and chains become graphite, so any other fragments can jam the face, and delay that by over 100 K. Near or below the simulated amounts of SiCl*, DFT's layers rebuild the face or react, so their saturation is unsure, and a real face may go on reacting.", "rev-vdW-DF2": 0.0, "r²SCAN+rVV10": 0.0, "optB88-vdW": 0.0, "RPBE": 0.0}, {"member": "SiH3N(CH3)2", "note": "Any metal from the precursor by itself grows at this compound face's rates, though it would soon cover the face, so such growth may be false. The precursor's carbon has no sink in the model's main runs, so any that stays shuts the face, and limits the growth by assumption. A lack of deposition by the precursor alone, or a window's upper end, is therefore no sign that it's stable. In the other limit, if its carbon can also become graphite with no barrier, which may be too easy, the precursor alone first goes on depositing at 400 °C in rev-vdW-DF2. Only bare C atoms and chains become graphite, so any other fragments can jam the face, and delay that by over 100 K. ", "rev-vdW-DF2": 0.0, "r²SCAN+rVV10": 0.0, "optB88-vdW": 0.0, "RPBE": 0.0}, {"member": "SiH4", "note": "Any metal from the precursor by itself grows at this compound face's rates, though it would soon cover the face, so such growth may be false. The precursor's carbon has no sink in the model's main runs, so any that stays shuts the face, and limits the growth by assumption. A lack of deposition by the precursor alone, or a window's upper end, is therefore no sign that it's stable. In the other limit, if its carbon can also become graphite with no barrier, which may be too easy, the precursor alone first goes on depositing at 400 °C in rev-vdW-DF2. Only bare C atoms and chains become graphite, so any other fragments can jam the face, and delay that by over 100 K. ", "rev-vdW-DF2": 0.0, "r²SCAN+rVV10": 0.0, "optB88-vdW": 0.0, "RPBE": 0.0}, {"member": "SiH4 and then H2", "note": "Any metal from the precursor by itself grows at this compound face's rates, though it would soon cover the face, so such growth may be false. The precursor's carbon has no sink in the model's main runs, so any that stays shuts the face, and limits the growth by assumption. A lack of deposition by the precursor alone, or a window's upper end, is therefore no sign that it's stable. In the other limit, if its carbon can also become graphite with no barrier, which may be too easy, the precursor alone first goes on depositing at 400 °C in rev-vdW-DF2. Only bare C atoms and chains become graphite, so any other fragments can jam the face, and delay that by over 100 K. ", "rev-vdW-DF2": 0.0, "r²SCAN+rVV10": 0.0, "optB88-vdW": 0.0, "RPBE": 0.0}, {"member": "SiHCl3 and then H2", "note": "Any metal from the precursor by itself grows at this compound face's rates, though it would soon cover the face, so such growth may be false. The precursor's carbon has no sink in the model's main runs, so any that stays shuts the face, and limits the growth by assumption. A lack of deposition by the precursor alone, or a window's upper end, is therefore no sign that it's stable. In the other limit, if its carbon can also become graphite with no barrier, which may be too easy, the precursor alone first goes on depositing at 400 °C in rev-vdW-DF2. Only bare C atoms and chains become graphite, so any other fragments can jam the face, and delay that by over 100 K. Up to 400 °C the film is etched as TiCl4 in only some functionals (325 to 400 °C in rev-vdW-DF2; 375 to 400 °C in optB88-vdW), so that may be their error.", "rev-vdW-DF2": 0.0, "r²SCAN+rVV10": 0.0, "optB88-vdW": 0.0, "RPBE": 0.0}], "agreement": {"margin": 25.0, "all methods but RPBE": {"on_each_member's_sign": {"agree": 0, "disagree": 0, "too_close_to_tell": 12}, "on_each_pair's_order": {"agree": 0, "disagree": 0, "too_close_to_tell": 66}}, "all methods": {"on_each_member's_sign": {"agree": 0, "disagree": 0, "too_close_to_tell": 12}, "on_each_pair's_order": {"agree": 0, "disagree": 0, "too_close_to_tell": 66}}, "r²SCAN+rVV10 against rev-vdW-DF2": {"on_each_member's_sign": {"agree": 0, "disagree": 0, "too_close_to_tell": 12}, "on_each_pair's_order": {"agree": 0, "disagree": 0, "too_close_to_tell": 66}, "mean_difference": 0.0, "mean_absolute_difference_as_percent_of_the_mean_size": null, "mean_absolute_difference_in_changes_between_members_as_percent_of_their_mean_size": null}, "optB88-vdW against rev-vdW-DF2": {"on_each_member's_sign": {"agree": 0, "disagree": 0, "too_close_to_tell": 12}, "on_each_pair's_order": {"agree": 0, "disagree": 0, "too_close_to_tell": 66}, "mean_difference": 0.0, "mean_absolute_difference_as_percent_of_the_mean_size": null, "mean_absolute_difference_in_changes_between_members_as_percent_of_their_mean_size": null}, "RPBE against rev-vdW-DF2": {"on_each_member's_sign": {"agree": 0, "disagree": 0, "too_close_to_tell": 12}, "on_each_pair's_order": {"agree": 0, "disagree": 0, "too_close_to_tell": 66}, "mean_difference": 0.0, "mean_absolute_difference_as_percent_of_the_mean_size": null, "mean_absolute_difference_in_changes_between_members_as_percent_of_their_mean_size": null}}}]}